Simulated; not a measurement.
{"material": "P6₃/mmc Er(0001) on C2/c ZrMo₂O₈(11-1)", "family": "metals on semiconductors and insulators", "design": {"substrate": "ZrMo2O8", "film": "Er", "fit": 1}, "method": "Our DFT code. r²SCAN+rVV10 with PAW at 480 eV and a dipole correction, on two stoichiometric slabs that meet at one interface, in vacuum. A metal's slab is about 12 Å thick, and another's about 18 to 22 Å, or less in the densest crystals. The learned potential PET-MAD, with D3, thins the strained film, relaxes each slab's far face, and searches the placings of a few stored endings. It moves a magnetic metal, and some other magnets, only as a whole, and those thin as a usual metal does. For up to three pairs of endings, DFT then relaxes up to 6 Å on each side of the interface, with the rest of the film rigid, and the same atoms of each slab alone. The values are those of the pair with the highest work of separation less the cost of its two cuts, which is the potential's less what the bare slabs gain in DFT. Band edges are the unstrained bulk crystals' in HSE06, plus spin–orbit shifts from r²SCAN in VASP where an element is as heavy as Cu (in a magnet, only with Se, Br, Te or I). They are lined up by the atoms' potentials in each slab's middle, and followed to the interface along any field there. Where a metal's carriers enter r²SCAN's own bands, they are read just behind the relaxed atoms. The crystals were relaxed once beforehand in VASP's r²SCAN+rVV10, and PET-MAD ranked their faces.", "check_against_measurements": {"summary": "The barriers were compared with published measurements on 249 pairs, whatever face was measured and with a pair's two barriers related by its measured gap, and were 0.45 eV off for electrons and 0.53 for holes (root mean square), with the largest misses on wide gaps. Their differences between two substrates under one metal beat predicting none, though for electrons only narrowly without the gaps of over 5 eV, but those between two metals on one substrate didn't: they were 0.44 eV off against 0.38, though 70% of those measured at 0.2 eV or more had the right sign. The works were compared with those of 62 pairs, mostly from liquid drops on ceramics or glass and then raised by 28% (the median by which the solid metals' calculated surface energies exceed their liquids' measured surface tensions), and were 0.76 J/m² too high on average, most of all on nitrides, SiC and diamond, and their differences were worse than predicting none (1.04 against 0.54 J/m²). The dipole is unchecked. Where two metals' barriers were calculated to differ by 0.65 eV or more, the measured difference was typically a third of that, so a ranking of metals is the calculation's, and may not hold in real contacts. The 25 electron barriers that were calculated at 0.6 eV or less, with 1.5 eV or more for holes, were 0.5 eV too low on average. About a fifth of the library was added after this comparison: most of its magnets, ordered alloys and semimetals, every crystal of over 24 atoms, and those with Pr, Nd or a noble gas. Eleven electron barriers with those metals, seven of them Cr's, were then 0.77 eV off, or 0.43 without Cr on BN, which was 2.2 eV too low. Three more were stopped unfinished.", "properties": {"electron barrier": {"bar": "missed, with an error in a change of substrate of 0.63 eV, against a bar of 0.40 and 1.31 for predicting no change", "least_change_taken_as_resolved": "0.65 eV"}, "hole barrier": {"bar": "missed, with an error in a change of substrate of 0.80 eV, against a bar of 0.40 and 1.71 for predicting no change", "least_change_taken_as_resolved": "0.8 eV"}}, "failed": {"a barrier's change between two metals on one substrate": "an error of 0.44 eV, against a bar of 0.40 and 0.38 for predicting no change", "work of separation": "an error in a change of 1.04 J/m², against a bar of 0.45 and 0.54 for predicting no change"}}, "known_limit": "Against measurements of liquid metals on crystals with a gap, this method's works of separation did worse than predicting no change. They are those of ideal, clean faces, and can be many times the measured ones, above all on diamond, SiC and nitrides. Where our DFT code holds a lanthanide's 4f shell in the core, it uses pslibrary's PAW files with an added f projector. That projector was set by agreement with VASP, so a repeat in VASP isn't wholly independent.", "no_result": "In the learned potential PET-MAD the two crystals' atoms mix at once, so the search found no abrupt interface.", "run_times": ["HSE06 band edges of a bulk crystal in our DFT code (22 atoms): 20 s on 60 vCPUs (AMD EPYC).", "r²SCAN+rVV10 potentials and edges of a bulk crystal in our DFT code (22 atoms): 9 s on 16 vCPUs (AMD EPYC)."]}